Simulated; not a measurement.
{"series": "Adsorption of compounds of Hf on hydroxylated bixbyite In₂O₃(111), with 3.4 bridging OH per nm²", "what_changes": "the ligands", "about": "These values are gathered from the members' own records, and the series may have further members that aren't given here. A pair of members is compared in the methods that have both. The methods disagree on it if two put it in opposite orders, each by more than any stated margin, and it's otherwise too close to tell if one is within that margin. Signs are counted likewise. A percentage is null where the mean size is within the margin. Agreement between methods doesn't show that they're right.", "quantities": [{"quantity": "adsorption energy, in eV", "methods_and_checks": ["Plane-wave PAW DFT, with one adsorbate in a periodic slab's cell. A learned potential proposed the poses, r²SCAN+rVV10 relaxed the best, and the other functionals took its lowest structure, which they relaxed again on metals and left as it was elsewhere, so another form may be lower in them. Each value is for the lowest structure found in which the adsorbate stays whole, counted from the clean slab and the free adsorbate, and is negative for binding. A member that reacted in every start, or in effect in its lowest structure, is missing. Reactions weren't searched for and no barrier was calculated, so a member with no remark on a lower product may be only metastable too. Members can also differ in their cell, as each one's coverage shows, and unlike surfaces in their slab's thickness and in how fully they're ended."], "members": [{"member": "HfCl4", "note": "0.6 per nm²; Hf bonded to the surface's O at 2.02 Å, hydrogen-bonded, with 2 In–O bonds of the slab opened; the search also met a lower product of a reaction, at -3.58 eV in r²SCAN+rVV10; its class is unchecked against measurements", "r²SCAN+rVV10": -3.09, "rev-vdW-DF2": -2.41, "RPBE-D3": -2.12, "HSE06-D3": -3.31, "ωB97M-V": -3.3}, {"member": "Hf(NMe2)4", "note": "0.6 per nm²; Hf bonded to the surface's O at 2.21 Å, with 2 In–O bonds of the slab opened; the search also met a lower product of a reaction, at -2.71 eV in r²SCAN+rVV10; its class is unchecked against measurements", "r²SCAN+rVV10": -2.36, "rev-vdW-DF2": -1.6, "RPBE-D3": -1.48, "HSE06-D3": -2.31, "ωB97M-V": -2.58}, {"member": "HfCp(NMe2)3", "note": "0.6 per nm²; Hf bonded to the surface's O at 2.10 Å, with 1 In–O bond of the slab opened; its class is unchecked against measurements", "r²SCAN+rVV10": -1.68, "rev-vdW-DF2": -0.99, "RPBE-D3": -0.91, "HSE06-D3": -1.69, "ωB97M-V": -1.81}, {"member": "Hf(NEtMe)4", "note": "0.6 per nm²; Hf bonded to the surface's O at 2.18 Å, hydrogen-bonded, with 1 In–O bond of the slab opened; the search also met a lower product of a reaction, at -2.21 eV in r²SCAN+rVV10; its class is unchecked against measurements", "r²SCAN+rVV10": -1.9, "rev-vdW-DF2": -1.4, "RPBE-D3": -1.47, "HSE06-D3": -1.99, "ωB97M-V": -1.99}], "agreement": {"margin": 0.05, "all methods": {"on_each_member's_sign": {"agree": 4, "disagree": 0}, "on_each_pair's_order": {"agree": 5, "disagree": 0, "too_close_to_tell": 1}}, "rev-vdW-DF2 against r²SCAN+rVV10": {"on_each_member's_sign": {"agree": 4, "disagree": 0}, "on_each_pair's_order": {"agree": 6, "disagree": 0}, "mean_difference": 0.657, "mean_absolute_difference_as_percent_of_the_mean_size": 29.1, "mean_absolute_difference_in_changes_between_members_as_percent_of_their_mean_size": 16.8}, "RPBE-D3 against r²SCAN+rVV10": {"on_each_member's_sign": {"agree": 4, "disagree": 0}, "on_each_pair's_order": {"agree": 5, "disagree": 0, "too_close_to_tell": 1}, "mean_difference": 0.762, "mean_absolute_difference_as_percent_of_the_mean_size": 33.8, "mean_absolute_difference_in_changes_between_members_as_percent_of_their_mean_size": 36.9}, "HSE06-D3 against r²SCAN+rVV10": {"on_each_member's_sign": {"agree": 4, "disagree": 0}, "on_each_pair's_order": {"agree": 6, "disagree": 0}, "mean_difference": -0.0675, "mean_absolute_difference_as_percent_of_the_mean_size": 4.1, "mean_absolute_difference_in_changes_between_members_as_percent_of_their_mean_size": 19.0}, "ωB97M-V against r²SCAN+rVV10": {"on_each_member's_sign": {"agree": 4, "disagree": 0}, "on_each_pair's_order": {"agree": 6, "disagree": 0}, "mean_difference": -0.163, "mean_absolute_difference_as_percent_of_the_mean_size": 7.2, "mean_absolute_difference_in_changes_between_members_as_percent_of_their_mean_size": 10.0}}}]}